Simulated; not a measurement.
{"formula": "Sr3Sc2Si3O12", "space_group": "Ia-3d", "property": "band gap", "method": {"name": "HSE06, without phonons or spin–orbit coupling, but for the values that name the coupling", "program": "dft", "known_error": "In our tests on crystals other than halides to which it gave 4 to 6 eV, HSE06 missed 14 measured band gaps by 0.4 eV on average, nearly always too narrow, and 28 edges of absorption by as much, either way."}, "values": {"band_gap_eV": 5.51, "gap_type": "direct", "valence_top_at": "Γ", "conduction_bottom_at": "Γ", "least_direct_gap_eV": 5.51, "band_gap_with_spin_orbit_eV": 5.51}, "structure": {"cell": {"a": 12.548}, "sites": [["Sr", "24c", 0.125, 0, 0.25], ["Sc", "16a", 0, 0, 0], ["Si", "24d", 0.375, 0, 0.25], ["O", "96h", 0.0437, 0.0454, 0.6569]], "relaxed_in": "r²SCAN", "starting_structure": "a guess, made by putting other elements into another crystal's structure, and relaxing or resizing it with learned potentials"}, "ground_state": {"method": "r²SCAN", "program": "dft", "energy_above_hull_meV_per_atom": 4, "band_gap_eV": 4.3, "magnetic_order": "none"}, "notes_on_the_results": {"notes": ["Spin–orbit coupling doesn't change the gap in r²SCAN on this structure, and so is taken not to change HSE06's."]}, "run_times": {"this_property": ["HSE06 single point with band energies (80 atoms, 2×2×2 k-mesh, bands at 1 k-point): 39 s on 32 vCPUs (Intel Xeon).", "r²SCAN+SOC single point with band energies (80 atoms, 3×3×3 k-mesh, with a search for the band edges over many further k-points): 61 s on 16 vCPUs (AMD EPYC).", "Together these used 37 vCPU-minutes.", "Of these, the runs added for a study of the band edges with spin–orbit coupling (methods run: r²SCAN+SOC) used 16 vCPU-minutes.", "A calculation may also rest on runs that weren't added for it."]}}